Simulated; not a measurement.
{"material": "I4/mcm Hf₂Ge(112) on P-3m1 PtS₂(0001)", "family": "metals on semiconductors and insulators", "design": {"substrate": "PtS2", "film": "Hf2Ge", "fit": 1}, "method": "One abrupt interface between two stoichiometric slabs in vacuum, at 0 K, with the film strained to the substrate. Indices are on the axes of each space group's standard setting. Each crystal was relaxed beforehand in r²SCAN+rVV10 in VASP. The learned potential PET-MAD ranked its faces and endings, and with D3 chose the arrangement, and but for magnetic metals and some other magnets set the film's thinning and inner displacements and each slab's far face, which DFT holds as they are. r²SCAN+rVV10 in our DFT code (PAW, 480 eV, dipole correction) relaxed up to 6 Å on each side of the interface, and the same atoms of each slab alone, for up to three pairs of endings. The values are those of the pair with the highest work of separation less the cost of its two cuts, which is the potential's less what the bare slabs gain in DFT. Band edges are those of the unstrained bulk crystals in HSE06, plus any spin–orbit shift from r²SCAN in VASP, lined up by the atoms' potentials in each slab's middle, and followed to the interface along any field there.", "check_against_measurements": {"summary": "The barriers were compared with published measurements on 249 pairs, whatever face was measured and with a pair's two barriers related by its measured gap, and were 0.45 eV off for electrons and 0.53 for holes (root mean square), with the largest misses on wide gaps. Their differences between two substrates under one metal beat predicting none, though for electrons only narrowly without the gaps of over 5 eV, but those between two metals on one substrate didn't: they were 0.44 eV off against 0.38, though 70% of those measured at 0.2 eV or more had the right sign. The works were compared with those of 62 pairs, mostly from liquid drops on ceramics or glass and then raised by 28% (the median by which the solid metals' calculated surface energies exceed their liquids' measured surface tensions), and were 0.76 J/m² too high on average, most of all on nitrides, SiC and diamond, and their differences were worse than predicting none (1.04 against 0.54 J/m²). The dipole is unchecked. Where two metals' barriers were calculated to differ by 0.65 eV or more, the measured difference was typically a third of that, so a ranking of metals is the calculation's, and may not hold in real contacts. The 25 electron barriers that were calculated at 0.6 eV or less, with 1.5 eV or more for holes, were 0.5 eV too low on average. About a fifth of the library was added after this comparison: most of its magnets, ordered alloys and semimetals, every crystal of over 24 atoms, and those with Pr, Nd or a noble gas. Eleven electron barriers with those metals, seven of them Cr's, were then 0.77 eV off, or 0.43 without Cr on BN, which was 2.2 eV too low. Three more were stopped unfinished.", "properties": {"electron barrier": {"bar": "missed, with an error in a change of substrate of 0.63 eV, against a bar of 0.40 and 1.31 for predicting no change", "least_change_taken_as_resolved": "0.65 eV"}, "hole barrier": {"bar": "missed, with an error in a change of substrate of 0.80 eV, against a bar of 0.40 and 1.71 for predicting no change", "least_change_taken_as_resolved": "0.8 eV"}}, "failed": {"a barrier's change between two metals on one substrate": "an error of 0.44 eV, against a bar of 0.40 and 0.38 for predicting no change", "work of separation": "an error in a change of 1.04 J/m², against a bar of 0.45 and 0.54 for predicting no change"}}, "known_limit": "Against measurements of liquid metals on crystals with a gap, this method's works of separation did worse than predicting no change. They are those of ideal, clean faces, and can be many times the measured ones, above all on diamond, SiC and nitrides.", "warnings": ["Nothing tests how far the two crystals would react in time, or whether this interface could be grown. Other faces, endings or oxygen contents can give very different values."], "caution": "Some of these results are doubtful; see the notes after them.", "substrate": {"formula": "PtS2", "space_group": "P-3m1", "lattice_lengths_A": [3.556, 3.556, 5.094], "face": "(0001)", "cells_in_the_ending": 1, "outer_planes_before_relaxing": "S, Pt at 1.2 Å, S at 2.5 Å", "on_the_relaxed_bare_face": "each element's outermost atom lies at a depth of 0.0 Å for S and 1.2 Å for Pt", "hse06_gap_eV": 1.2, "r2scan_rvv10_gap_without_spin_orbit_coupling_eV": 0.73, "spin_orbit_coupling_included": true, "bare_ionisation_energy_eV": 5.98, "bare_electron_affinity_eV": 4.78}, "film": {"formula": "Hf2Ge", "space_group": "I4/mcm", "lattice_lengths_A": [6.576, 6.576, 5.258], "face": "(112)", "cells_in_the_ending": 1, "outer_planes_before_relaxing": "Hf, Hf at 0.9 Å, Hf₂Ge₂ at 1.6 Å, Hf at 2.3 Å", "on_the_relaxed_bare_face": "each element's outermost atom lies at a depth of 0.0 Å for Hf and 1.1 Å for Ge", "note": "The lattice lengths are the unstrained crystal's, and the bare levels the strained film's.", "bare_work_function_eV": 3.23}, "fit": "2 cells of Hf₂Ge(112) on 9 of PtS₂(0001), with [1-31] along [11-20], in 98.6 Å² and 207 atoms; the film is strained by −0.1% and −0.7% in the plane and +0.4% along its normal", "values": {"electron_barrier_eV": 0.76, "hole_barrier_eV": 0.44, "work_of_separation_J_per_m2": 2.68, "shortest_distance_across_A": 2.39, "interface_dipole_eV": -2.31}, "standard_errors": {}, "definitions": {"electron_barrier_eV": "The substrate's conduction edge less the Fermi level.", "hole_barrier_eV": "The Fermi level less the substrate's valence edge.", "work_of_separation_J_per_m2": "The energy to part the interface into two relaxed slabs, with the film still strained.", "shortest_distance_across_A": "The shortest distance between an atom of the substrate and one of the film.", "interface_dipole_eV": "How far joining raises the film's levels against the substrate's, from where a common vacuum level puts them."}, "search": ["the learned potential PET-MAD, with D3's dispersion, relaxed 30 placings of 3 pairs of endings, and has a work of separation of 2.76 J/m² for this one", "PtS₂ ends, before relaxing and in one cell of its face, in S, Pt at 1.2 Å, S at 2.5 Å", "Hf₂Ge ends, before relaxing and in one cell of its face, in Hf, Hf at 0.9 Å, Hf₂Ge₂ at 1.6 Å, Hf at 2.3 Å"], "other_endings": ["in the same DFT with Hf₂Ge ending in Hf, Hf₂Ge₂ at 0.7 Å, Hf at 1.4 Å, Hf at 2.3 Å, which ranks 0.58 J/m² behind: electron barrier 0.67 eV, hole barrier 0.53 eV, dipole −1.75 eV and work of separation 1.95 J/m², with a bare work function of 3.70 eV for Hf₂Ge and Hf–S nearest across (its joined cell's furthest atom, of S, moved 1.63 Å; less sure, for a rearranged joined cell and the start of a reaction or of mixing)", "in the same DFT with Hf₂Ge ending in Hf₂Ge₂, Hf at 0.7 Å, Hf at 1.6 Å, Hf₂Ge₂ at 2.3 Å, which ranks 1.38 J/m² behind: electron barrier 0.60 eV, hole barrier 0.60 eV, dipole −1.63 eV and work of separation 1.30 J/m², with a bare work function of 3.75 eV for Hf₂Ge and Ge–S nearest across (its joined cell's furthest atom, of S, moved 0.53 Å)"], "bonding": "shortest distance across 2.39 Å (Hf–S, the film's atom first); contacts within 1.17 times their covalent radii and 0.7 Å of both atoms' shortest: Hf–S 22.3 per nm² at 2.39–3.01 Å, Ge–S 1.0 per nm² at 2.43 Å, Hf–Pt 4.1 per nm² at 2.86–3.23 Å", "structure": {"cell_A": [[10.668, 0.0, 0.0], [-5.334, 9.239, 0.0], [0.0, 0.0, 50.4]], "symbols": "S Pt S S Pt S S Pt S S Pt S S Pt S S Pt S S Pt S S Pt S S Pt S S Pt S S Pt S S Pt S S Pt S S Pt S S Pt S S Pt S S Pt S S Pt S S Pt S S Pt S S Pt S S Pt S S Pt S S Pt S S Pt S S Pt S S Pt S S Pt S S Pt S S Pt S S Pt S S Pt S S Pt S S Pt S S Pt S S Pt S S Pt S S Pt S S Pt S S Pt S S Pt S S Pt S S Pt S S Pt S S Pt S Hf Hf Ge Ge Hf Hf Hf Hf Ge Ge Hf Hf Hf Hf Ge Ge Hf Hf Hf Hf Ge Ge Hf Hf Hf Hf Ge Ge Hf Hf Hf Hf Ge Ge Hf Hf Hf Hf Ge Ge Hf Hf Hf Hf Ge Ge Hf Hf Hf Hf Ge Ge Hf Hf Hf Hf Ge Ge Hf Hf Hf Hf Ge Ge Hf Hf Hf Hf Ge Ge Hf Hf", "substrate_atoms": 135, "positions_from_the_learned_potential_A": [[1.77, 1.02, 6.56], [5.33, 9.23, 7.79], [-0.0, 2.05, 9.01], [1.78, 1.03, 11.64], [0.0, 0.0, 12.87], [-0.0, 2.05, 14.09], [1.78, 1.03, 16.73], [0.0, 0.0, 17.96], [-0.0, 2.05, 19.18], [1.78, 1.03, 21.83], [0.0, 0.0, 23.05], [-0.0, 2.05, 24.28], [1.74, 1.08, 26.96], [-5.09, 8.95, 28.02], [0.84, 2.78, 30.16], [-0.0, 4.1, 6.56], [8.89, 3.07, 7.79], [-1.78, 5.13, 9.01], [-0.0, 4.11, 11.64], [-1.78, 3.08, 12.87], [-1.78, 5.13, 14.09], [-0.0, 4.11, 16.73], [-1.78, 3.08, 17.96], [-1.78, 5.13, 19.18], [-0.0, 4.11, 21.83], [-1.78, 3.08, 23.05], [-1.78, 5.13, 24.28], [0.06, 4.06, 26.95], [8.86, 2.88, 27.62], [-1.64, 5.31, 29.9], [-1.78, 7.18, 6.56], [7.11, 6.15, 7.79], [-3.56, 8.21, 9.01], [-1.78, 7.19, 11.64], [-3.56, 6.16, 12.87], [-3.56, 8.21, 14.09], [-1.78, 7.19, 16.73], [-3.56, 6.16, 17.96], [-3.56, 8.21, 19.18], [-1.78, 7.19, 21.83], [-3.56, 6.16, 23.05], [-3.56, 8.21, 24.28], [-1.85, 7.22, 26.88], [6.76, 6.54, 27.56], [-3.41, 8.75, 29.73], [5.33, 1.02, 6.56], [-1.78, 9.23, 7.79], [3.55, 2.05, 9.01], [5.33, 1.03, 11.64], [3.56, 0.0, 12.87], [3.56, 2.05, 14.09], [5.33, 1.03, 16.73], [3.56, 0.0, 17.96], [3.56, 2.05, 19.18], [5.33, 1.03, 21.83], [3.56, 0.0, 23.05], [3.56, 2.05, 24.28], [5.18, 1.16, 26.62], [3.59, 0.07, 28.04], [3.78, 2.05, 29.37], [3.55, 4.1, 6.56], [1.77, 3.07, 7.79], [1.77, 5.13, 9.01], [3.56, 4.11, 11.64], [1.78, 3.08, 12.87], [1.78, 5.13, 14.09], [3.56, 4.11, 16.73], [1.78, 3.08, 17.96], [1.78, 5.13, 19.18], [3.56, 4.11, 21.83], [1.78, 3.08, 23.05], [1.78, 5.13, 24.28], [3.65, 4.27, 27.04], [1.93, 3.13, 28.13], [2.09, 6.61, 30.79], [1.77, 7.18, 6.56], [-0.0, 6.15, 7.79], [-0.0, 8.21, 9.01], [1.78, 7.19, 11.64], [-0.0, 6.16, 12.87], [-0.0, 8.21, 14.09], [1.78, 7.19, 16.73], [-0.0, 6.16, 17.96], [-0.0, 8.21, 19.18], [1.78, 7.19, 21.83], [-0.0, 6.16, 23.05], [-0.0, 8.21, 24.28], [1.79, 7.0, 26.87], [-0.03, 6.12, 28.09], [0.06, 8.27, 29.14], [8.89, 1.02, 6.56], [1.77, 9.23, 7.79], [7.11, 2.05, 9.01], [8.89, 1.03, 11.64], [7.11, 0.0, 12.87], [7.11, 2.05, 14.09], [8.89, 1.03, 16.73], [7.11, 0.0, 17.96], [7.11, 2.05, 19.18], [8.89, 1.03, 21.83], [7.11, 0.0, 23.05], [7.11, 2.05, 24.28], [9.16, 0.64, 26.87], [1.9, 9.04, 27.87], [7.23, 1.86, 28.94], [7.11, 4.1, 6.56], [5.33, 3.07, 7.79], [5.33, 5.13, 9.01], [7.11, 4.11, 11.64], [5.33, 3.08, 12.87], [5.33, 5.13, 14.09], [7.11, 4.11, 16.73], [5.33, 3.08, 17.96], [5.33, 5.13, 19.18], [7.11, 4.11, 21.83], [5.33, 3.08, 23.05], [5.33, 5.13, 24.28], [7.11, 4.36, 26.97], [5.45, 3.1, 28.09], [5.44, 4.3, 30.2], [5.33, 7.18, 6.56], [3.55, 6.15, 7.79], [3.55, 8.21, 9.01], [5.33, 7.19, 11.64], [3.56, 6.16, 12.87], [3.56, 8.21, 14.09], [5.33, 7.19, 16.73], [3.56, 6.16, 17.96], [3.56, 8.21, 19.18], [5.33, 7.19, 21.83], [3.56, 6.16, 23.05], [3.56, 8.21, 24.28], [4.81, 6.86, 28.78], [2.72, 5.64, 28.72], [9.72, 0.41, 30.37], [-0.77, 7.09, 43.64], [1.81, 8.59, 43.64], [-0.17, 4.38, 43.84], [3.86, 6.7, 43.84], [9.13, 2.17, 43.0], [1.75, 5.71, 42.33], [6.53, 3.79, 41.46], [-1.64, 5.23, 41.45], [4.42, 5.67, 41.48], [0.45, 3.38, 41.48], [0.49, 7.89, 40.8], [9.05, 2.31, 39.91], [0.52, 4.97, 39.17], [3.0, 6.41, 39.17], [-1.57, 6.85, 39.18], [2.42, 9.16, 39.18], [7.8, 4.47, 38.48], [0.36, 8.11, 37.6], [7.82, 1.55, 36.89], [-0.35, 2.99, 36.89], [3.07, 8.04, 36.89], [-0.93, 5.74, 36.89], [1.79, 5.65, 36.22], [7.68, 4.68, 35.33], [-0.85, 7.39, 34.63], [1.65, 8.8, 34.58], [-0.28, 4.6, 34.67], [3.77, 6.91, 34.62], [9.05, 2.25, 33.82], [1.7, 5.85, 33.18], [6.46, 3.89, 32.47], [-1.69, 5.41, 32.45], [4.49, 5.79, 32.36], [0.38, 3.59, 32.4], [0.38, 8.12, 31.65], [8.97, 2.81, 30.53], [1.89, 2.47, 43.64], [4.48, 3.97, 43.64], [-2.83, 9.0, 43.84], [6.52, 2.08, 43.84], [6.46, 6.79, 43.0], [4.41, 1.09, 42.33], [3.86, 8.41, 41.46], [1.02, 0.61, 41.45], [7.09, 1.05, 41.48], [-2.22, 8.0, 41.48], [3.16, 3.27, 40.8], [6.38, 6.92, 39.91], [3.19, 0.35, 39.17], [5.67, 1.79, 39.17], [1.1, 2.23, 39.18], [5.09, 4.54, 39.18], [5.13, 9.09, 38.48], [3.03, 3.49, 37.6], [5.16, 6.17, 36.89], [-3.02, 7.61, 36.89], [5.74, 3.42, 36.89], [1.74, 1.12, 36.89], [4.42, 1.04, 36.17], [10.33, 0.08, 35.27], [1.8, 2.71, 34.57], [4.29, 4.16, 34.6], [2.35, 0.01, 34.51], [6.37, 2.26, 34.62], [6.48, 6.87, 33.78], [4.26, 1.35, 33.01], [3.64, 8.42, 32.27], [1.09, 0.83, 31.92], [6.97, 1.19, 32.13], [-2.25, 8.13, 32.18], [3.02, 3.78, 31.11], [6.74, 6.43, 30.41]], "relaxed_positions_A": [[1.77, 1.02, 6.56], [5.33, 9.23, 7.79], [-0.0, 2.05, 9.01], [1.78, 1.03, 11.64], [0.0, 0.0, 12.87], [0.0, 2.05, 14.09], [1.78, 1.03, 16.73], [0.0, 0.0, 17.96], [0.0, 2.05, 19.18], [1.78, 1.03, 21.83], [0.0, 0.0, 23.05], [0.0, 2.05, 24.28], [1.73, 1.09, 26.94], [-5.11, 8.97, 28.01], [0.82, 2.76, 30.17], [-0.0, 4.1, 6.56], [8.89, 3.07, 7.79], [-1.78, 5.13, 9.01], [0.0, 4.11, 11.64], [-1.78, 3.08, 12.87], [-1.78, 5.13, 14.09], [0.0, 4.11, 16.73], [-1.78, 3.08, 17.96], [-1.78, 5.13, 19.18], [0.0, 4.11, 21.83], [-1.78, 3.08, 23.05], [-1.78, 5.13, 24.28], [0.07, 4.07, 26.94], [8.87, 2.88, 27.62], [-1.61, 5.31, 29.87], [-1.78, 7.18, 6.56], [7.11, 6.15, 7.79], [-3.56, 8.21, 9.01], [-1.78, 7.19, 11.64], [-3.56, 6.16, 12.87], [-3.56, 8.21, 14.09], [-1.78, 7.19, 16.73], [-3.56, 6.16, 17.96], [-3.56, 8.21, 19.18], [-1.78, 7.19, 21.83], [-3.56, 6.16, 23.05], [-3.56, 8.21, 24.28], [-1.84, 7.21, 26.85], [6.74, 6.56, 27.55], [-3.43, 8.75, 29.71], [5.33, 1.02, 6.56], [-1.78, 9.23, 7.79], [3.55, 2.05, 9.01], [5.33, 1.03, 11.64], [3.56, 0.0, 12.87], [3.56, 2.05, 14.09], [5.33, 1.03, 16.73], [3.56, 0.0, 17.96], [3.56, 2.05, 19.18], [5.33, 1.03, 21.83], [3.56, 0.0, 23.05], [3.56, 2.05, 24.28], [5.19, 1.14, 26.61], [3.58, 0.06, 28.03], [3.76, 2.03, 29.36], [3.55, 4.1, 6.56], [1.77, 3.07, 7.79], [1.77, 5.13, 9.01], [3.56, 4.11, 11.64], [1.78, 3.08, 12.87], [1.78, 5.13, 14.09], [3.56, 4.11, 16.73], [1.78, 3.08, 17.96], [1.78, 5.13, 19.18], [3.56, 4.11, 21.83], [1.78, 3.08, 23.05], [1.78, 5.13, 24.28], [3.64, 4.28, 27.09], [1.91, 3.13, 28.13], [2.11, 6.69, 30.82], [1.77, 7.18, 6.56], [-0.0, 6.15, 7.79], [-0.0, 8.21, 9.01], [1.78, 7.19, 11.64], [0.0, 6.16, 12.87], [0.0, 8.21, 14.09], [1.78, 7.19, 16.73], [0.0, 6.16, 17.96], [0.0, 8.21, 19.18], [1.78, 7.19, 21.83], [0.0, 6.16, 23.05], [0.0, 8.21, 24.28], [1.77, 7.01, 26.88], [-0.04, 6.11, 28.09], [0.04, 8.26, 29.13], [8.89, 1.02, 6.56], [1.77, 9.23, 7.79], [7.11, 2.05, 9.01], [8.89, 1.03, 11.64], [7.11, 0.0, 12.87], [7.11, 2.05, 14.09], [8.89, 1.03, 16.73], [7.11, 0.0, 17.96], [7.11, 2.05, 19.18], [8.89, 1.03, 21.83], [7.11, 0.0, 23.05], [7.11, 2.05, 24.28], [9.15, 0.65, 26.83], [1.86, 9.07, 27.82], [7.24, 1.86, 28.94], [7.11, 4.1, 6.56], [5.33, 3.07, 7.79], [5.33, 5.13, 9.01], [7.11, 4.11, 11.64], [5.33, 3.08, 12.87], [5.33, 5.13, 14.09], [7.11, 4.11, 16.73], [5.33, 3.08, 17.96], [5.33, 5.13, 19.18], [7.11, 4.11, 21.83], [5.33, 3.08, 23.05], [5.33, 5.13, 24.28], [7.12, 4.38, 27.03], [5.45, 3.1, 28.1], [5.43, 4.28, 30.2], [5.33, 7.18, 6.56], [3.55, 6.15, 7.79], [3.55, 8.21, 9.01], [5.33, 7.19, 11.64], [3.56, 6.16, 12.87], [3.56, 8.21, 14.09], [5.33, 7.19, 16.73], [3.56, 6.16, 17.96], [3.56, 8.21, 19.18], [5.33, 7.19, 21.83], [3.56, 6.16, 23.05], [3.56, 8.21, 24.28], [4.8, 6.86, 28.79], [2.73, 5.65, 28.76], [9.69, 0.41, 30.39], [-0.78, 7.08, 43.68], [1.81, 8.58, 43.68], [-0.17, 4.37, 43.89], [3.85, 6.69, 43.89], [9.12, 2.16, 43.04], [1.74, 5.7, 42.38], [6.53, 3.78, 41.5], [-1.65, 5.22, 41.5], [4.42, 5.66, 41.53], [0.44, 3.37, 41.53], [0.49, 7.88, 40.85], [9.05, 2.3, 39.95], [0.52, 4.97, 39.21], [3.0, 6.4, 39.22], [-1.57, 6.84, 39.22], [2.42, 9.15, 39.22], [7.8, 4.46, 38.53], [0.36, 8.1, 37.65], [7.82, 1.54, 36.94], [-0.36, 2.99, 36.94], [3.07, 8.03, 36.94], [-0.93, 5.73, 36.94], [1.8, 5.64, 36.21], [7.69, 4.66, 35.36], [-0.86, 7.36, 34.65], [1.64, 8.78, 34.64], [-0.28, 4.59, 34.7], [3.77, 6.91, 34.63], [9.05, 2.26, 33.87], [1.68, 5.87, 33.18], [6.49, 3.88, 32.48], [-1.67, 5.42, 32.46], [4.5, 5.78, 32.39], [0.38, 3.58, 32.41], [0.33, 8.14, 31.65], [8.96, 2.84, 30.53], [1.89, 2.46, 43.68], [4.47, 3.96, 43.68], [-2.84, 8.99, 43.89], [6.52, 2.07, 43.89], [6.46, 6.78, 43.04], [4.41, 1.08, 42.38], [3.86, 8.4, 41.5], [1.02, 0.6, 41.5], [7.08, 1.04, 41.53], [-2.22, 7.99, 41.53], [3.15, 3.26, 40.85], [6.38, 6.92, 39.95], [3.18, 0.35, 39.21], [5.66, 1.78, 39.22], [1.09, 2.22, 39.22], [5.09, 4.53, 39.22], [5.13, 9.08, 38.53], [3.03, 3.48, 37.65], [5.15, 6.16, 36.94], [-3.02, 7.6, 36.94], [5.73, 3.41, 36.94], [1.73, 1.11, 36.94], [4.42, 1.04, 36.2], [10.33, 0.07, 35.32], [1.8, 2.7, 34.61], [4.33, 4.14, 34.63], [2.35, -0.01, 34.56], [6.38, 2.23, 34.64], [6.48, 6.84, 33.83], [4.24, 1.36, 33.07], [3.6, 8.41, 32.28], [1.06, 0.83, 31.94], [6.97, 1.15, 32.2], [-2.29, 8.11, 32.26], [3.0, 3.83, 31.08], [6.76, 6.4, 30.41]], "largest_force_eV_per_A": 0.028}, "notes_on_the_results": {"warnings": ["The joined cell has rearranged, moving an atom of S in PtS₂ by 2.2 Å, and another search could end elsewhere.", "The crystals have begun to react or mix, and the values include that. These atoms have lost at least half of their shortest bonds to their own crystal, and are bonded to the other: 1 S of PtS₂ (from Pt to Ge), 4 S of PtS₂ (from Pt to Hf) and 1 Pt of PtS₂ (from S to Hf)."]}, "run_times": ["structure search with the learned potential PET-MAD and D3 (207 atoms): 469 s on 16 vCPUs (AMD EPYC).", "r²SCAN+rVV10 potentials and edges of a bulk crystal in our DFT code (3 atoms): 4 s on 16 vCPUs (AMD EPYC).", "HSE06 band edges of a bulk crystal in our DFT code (3 atoms): 6 s on 16 vCPUs (Intel Xeon).", "r²SCAN+rVV10 relaxation of a slab in our DFT code, 7 runs (72 to 207 atoms): 37 to 3,008 s each on 16 vCPUs (AMD EPYC, Intel Xeon).", "r²SCAN+rVV10 single point of a slab in our DFT code, 3 runs (207 atoms): 580 to 841 s each on 60 vCPUs (Intel Xeon).", "r²SCAN+rVV10 single point of a slab in our DFT code, 4 runs (72 to 135 atoms): 108 to 385 s each on 16 vCPUs (AMD EPYC, Intel Xeon)."]}